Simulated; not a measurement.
{"formula": "Rb7Cu3O8", "space_group": "P1", "property": "orbital make-up of the electronic states", "method": {"name": "r²SCAN, with Löwdin's projections of the states", "program": "our DFT code", "known_error": "In our tests on 61 crystals, our DFT code and VASP agreed within 0.05 eV on a centre and 1 point on a share nine times in ten, but another choice of orbitals often changes a share by 10 to 60% of itself, and typically moves a centre by 0.1 eV, or by 0.3 for an early metal's d and 0.7 for a metal's p."}, "notes": ["Our DFT code projects the states on free atoms' orbitals, made orthogonal by Löwdin's method, and our own script averages over energy, so counts and shares are approximate.", "A shell's centre is the mean energy of the middle 80% of its filled states, over all its element's atoms, and its marks are the means around their 10% and 90% points. Its count includes its share of the bonds, so a formally empty shell has one too.", "What a shell has below the lowest energy that is counted, as in the 2s bands of N, O and F, is left out, so its count can be short.", "Energies are from the valence-band top, and states are counted down to −12 eV, or −17 for Rb 4p. A shell may have gaps between its marks, so its centre is a mean and needn't be a level. Weight in a distant band can pull a mark far out, and the centre too.", "The shares of the highest filled and the lowest empty state are means over any states that are degenerate with them. Those within 0.3 eV can differ, since a flatter band nearby can outweigh that state.", "The rest of the states lies in shells that aren't named, such as most elements' outer s, or in no orbital, as between the atoms. Most metals' empty p shells aren't projected on, so their neighbours' counts and shares take in part of that weight.", "These states are calculated without spin–orbit coupling, which would split Rb 4p.", "The remaining notes are on the crystal's structure and ground state.", "In our tests on oxides and fluorides of Cu or Ag that is beyond divalent, the gap in r²SCAN was typically 45 to 65% narrower than HSE06's, which may itself be too wide."], "structure": {"cell": {"a": 6.325, "b": 6.951, "c": 8.694, "alpha": 71.08, "beta": 76.36, "gamma": 83.79}, "sites": [["Rb", "1a", 0, 0, 0], ["Rb", "1a", 0.0068, 0.0351, 0.5705], ["Rb", "1a", 0.3293, 0.5094, 0.0625], ["Rb", "1a", 0.522, 0.8214, 0.2247], ["Rb", "1a", 0.5314, 0.7552, 0.6375], ["Rb", "1a", 0.6608, 0.25, 0.3218], ["Rb", "1a", 0.8855, 0.5433, 0.8954], ["Cu", "1a", 0.0173, 0.6335, 0.3788], ["Cu", "1a", 0.2644, 0.3937, 0.6048], ["Cu", "1a", 0.5053, 0.1536, 0.8369], ["O", "1a", 0.1303, 0.6473, 0.5581], ["O", "1a", 0.2128, 0.405, 0.4034], ["O", "1a", 0.3153, 0.3856, 0.8049], ["O", "1a", 0.3962, 0.1382, 0.6557], ["O", "1a", 0.6067, 0.2105, 0.9962], ["O", "1a", 0.6463, 0.9059, 0.8688], ["O", "1a", 0.8679, 0.8746, 0.3567], ["O", "1a", 0.9176, 0.5866, 0.2146]], "relaxed_in": "r²SCAN", "starting_structure": "a guess, made by putting other elements into another crystal's structure, and relaxing or resizing it with learned potentials"}, "values": {"filled_shells": {"Rb 4p": {"electrons_per_atom": 5.9, "centre_eV": -10.48, "lower_mark_eV": -11.2, "upper_mark_eV": -10.0}, "Cu 3d": {"electrons_per_atom": 9.0, "centre_eV": -3.02, "lower_mark_eV": -4.8, "upper_mark_eV": -0.9}, "O 2p": {"electrons_per_atom": 5.2, "centre_eV": -1.82, "lower_mark_eV": -4.6, "upper_mark_eV": -0.1}}, "shares_within_0.3_eV_of_the_valence_band_top_percent": {"O 2p": 81, "Cu 3d": 14, "the rest": 5}, "shares_within_0.3_eV_of_the_conduction_band_bottom_percent": {"O 2p": 57, "Cu 3d": 36, "the rest": 7}, "shares_of_the_highest_filled_state_percent": {"O 2p": 90, "Cu 3d": 6, "the rest": 4}, "shares_of_the_lowest_empty_state_percent": {"O 2p": 57, "Cu 3d": 36, "the rest": 7}}, "ground_state": {"method": "r²SCAN", "program": "our DFT code", "energy_above_hull_meV_per_atom": 8, "magnetic_order": "none"}, "notes_on_the_results": {"notes": ["The highest energy at which Rb 4p holds most of the states is −9.88 eV, and the next band begins 4.40 eV above that."]}, "run_times": {"this_property": ["Our DFT code, r²SCAN single point with density of states (18 atoms, 48 k-points, 567-point k-mesh for the density of states): 79 s on 16 vCPUs (AMD EPYC)."]}}